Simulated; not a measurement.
{"series": "Single impacts of Ne at 25 eV on bare Cu(111), along the normal", "what_changes": "the aim", "about": "These values are gathered from the members' own records, and the series may have further members that aren't given here. A pair of members is compared in the methods that have both. The methods disagree on it if two put it in opposite orders, each by more than any stated margin, and it's otherwise too close to tell if one is within that margin. Signs are counted likewise. A percentage is null where the mean size is within the margin. Agreement between methods doesn't show that they're right.", "quantities": [{"quantity": "the share of its energy that the projectile takes away, in %", "methods_and_checks": ["Each value is from one trajectory of a neutral atom into a slab at rest, by Born–Oppenheimer dynamics in VASP in the functional that is named. In r²SCAN this method passed our check against measured scattering and trapping of noble gases on Pt and W, which doesn't test damage or sputtering. The periodic cells are small, which can change what leaves and the damage. Such cells were tested against much larger ones with Ar, on a learned potential. Where either cell lost an atom off its top, both lost as many in about 70%. The counts of broken bonds differed by 28% of their mean. Bonds are judged by distance."], "members": [{"member": "a point 0.1 Å from the highest Cu atom", "note": "In r²SCAN: The Ne is reflected, and keeps 8.31 eV (33.2% of its energy). Nothing else leaves within 533 fs. No bond is left broken or new. Its own record lists a doubt.", "r²SCAN": 33.2}, {"member": "point 1 of an evenly scattered sequence", "note": "In r²SCAN: The Ne is reflected, and keeps 9.41 eV (37.6% of its energy). Nothing else leaves within 533 fs. No bond is left broken or new. Its own record lists a doubt.", "r²SCAN": 37.6}]}, {"quantity": "the projectile's greatest depth beneath the host's highest atom, in Å", "methods_and_checks": ["Each value is from one trajectory of a neutral atom into a slab at rest, by Born–Oppenheimer dynamics in VASP in the functional that is named. In r²SCAN this method passed our check against measured scattering and trapping of noble gases on Pt and W, which doesn't test damage or sputtering."], "members": [{"member": "a point 0.1 Å from the highest Cu atom", "note": "Its own record lists a doubt.", "r²SCAN": -1.03}, {"member": "point 1 of an evenly scattered sequence", "note": "Its own record lists a doubt.", "r²SCAN": -0.65}]}, {"quantity": "the greatest kinetic energy of any of the slab's atoms, in eV", "methods_and_checks": ["Each value is from one trajectory of a neutral atom into a slab at rest, by Born–Oppenheimer dynamics in VASP in the functional that is named. In r²SCAN this method passed our check against measured scattering and trapping of noble gases on Pt and W, which doesn't test damage or sputtering."], "members": [{"member": "a point 0.1 Å from the highest Cu atom", "note": "Its own record lists a doubt.", "r²SCAN": 15.44}, {"member": "point 1 of an evenly scattered sequence", "note": "Its own record lists a doubt.", "r²SCAN": 9.31}]}, {"quantity": "the potential energy at the step with the greatest force on the projectile, in eV", "methods_and_checks": ["Single points in VASP on structures from one r²SCAN trajectory for each member, counted from the slab at rest and the projectile far away. All the methods share those structures, and what an impact leaves is partly chance, so their agreement doesn't make a jump between members a trend. No such energy has been checked against a measurement."], "members": [{"member": "a point 0.1 Å from the highest Cu atom", "note": "Its own record lists a doubt.", "r²SCAN": 19.23, "r²SCAN+rVV10": 19.11, "PBEsol": 18.68, "RPBE": 20.14}, {"member": "point 1 of an evenly scattered sequence", "note": "Its own record lists a doubt.", "r²SCAN": 14.89, "r²SCAN+rVV10": 14.77, "PBEsol": 14.47, "RPBE": 15.87}], "agreement": {"margin": 0.2, "all methods": {"on_each_member's_sign": {"agree": 2, "disagree": 0}, "on_each_pair's_order": {"agree": 1, "disagree": 0}}, "r²SCAN+rVV10 against r²SCAN": {"on_each_member's_sign": {"agree": 2, "disagree": 0}, "on_each_pair's_order": {"agree": 1, "disagree": 0}, "mean_difference": -0.12, "mean_absolute_difference_as_percent_of_the_mean_size": 0.7, "mean_absolute_difference_in_changes_between_members_as_percent_of_their_mean_size": 0.0}, "PBEsol against r²SCAN": {"on_each_member's_sign": {"agree": 2, "disagree": 0}, "on_each_pair's_order": {"agree": 1, "disagree": 0}, "mean_difference": -0.485, "mean_absolute_difference_as_percent_of_the_mean_size": 2.8, "mean_absolute_difference_in_changes_between_members_as_percent_of_their_mean_size": 3.0}, "RPBE against r²SCAN": {"on_each_member's_sign": {"agree": 2, "disagree": 0}, "on_each_pair's_order": {"agree": 1, "disagree": 0}, "mean_difference": 0.945, "mean_absolute_difference_as_percent_of_the_mean_size": 5.5, "mean_absolute_difference_in_changes_between_members_as_percent_of_their_mean_size": 1.6}}}]}